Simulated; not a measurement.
{"series": "The Σ51 (117)[1-10] symmetric tilt boundary in CsCl type crystals", "what_changes": "the crystal", "about": "These values are gathered from the members' own records, and the series may have further members that aren't given here. A pair of members is compared in the methods that have both. The methods disagree on it if two put it in opposite orders, each by more than any stated margin, and it's otherwise too close to tell if one is within that margin. Signs are counted likewise. A percentage is null where the mean size is within the margin. Agreement between methods doesn't show that they're right.", "quantities": [{"quantity": "the boundary's energy, in J/m²", "methods_and_checks": [{"for": ["CoAl"], "about": "DFT at 0 K in the DFT code, on the lowest form that a search with potentials found, but for any that was set aside. The boundary has the crystal's own composition. The parted faces keep the boundary's repeat, with no larger reconstruction, and may keep part of the boundary. A larger repeat or a further search may find a weaker cut. Our energies of conducting compounds' boundaries have no lab check, as we found no usable measurement."}, {"for": ["IrAl", "NiAl", "RhAl", "RuAl"], "about": "DFT at 0 K in the DFT code, on the lowest form that a search with potentials found, but for any that was set aside. r²SCAN relaxed it, and PBEsol and RPBE are single points, scaled to their own bulk volumes. The boundary has the crystal's own composition. The parted faces keep the boundary's repeat, with no larger reconstruction, and may keep part of the boundary. A larger repeat or a further search may find a weaker cut. Our energies of conducting compounds' boundaries have no lab check, as we found no usable measurement."}], "members": [{"member": "CoAl"}, {"member": "IrAl", "r²SCAN": 1.319, "PBEsol": 1.277, "RPBE": 1.105}, {"member": "NiAl", "r²SCAN": 1.142, "PBEsol": 1.072, "RPBE": 0.937}, {"member": "RhAl", "r²SCAN": 1.336, "PBEsol": 1.297, "RPBE": 1.124}, {"member": "RuAl", "r²SCAN": 1.546, "PBEsol": 1.567, "RPBE": 1.388}]}, {"quantity": "the work of separation, in J/m²", "methods_and_checks": [{"for": ["CoAl"], "about": "DFT at 0 K in the DFT code, on the lowest form that a search with potentials found, but for any that was set aside. The boundary has the crystal's own composition. The parted faces keep the boundary's repeat, with no larger reconstruction, and may keep part of the boundary. A larger repeat or a further search may find a weaker cut. Our energies of conducting compounds' boundaries have no lab check, as we found no usable measurement."}, {"for": ["IrAl", "NiAl", "RhAl", "RuAl"], "about": "DFT at 0 K in the DFT code, on the lowest form that a search with potentials found, but for any that was set aside. r²SCAN relaxed it, and PBEsol and RPBE are single points, scaled to their own bulk volumes. The boundary has the crystal's own composition. The parted faces keep the boundary's repeat, with no larger reconstruction, and may keep part of the boundary. A larger repeat or a further search may find a weaker cut. Our energies of conducting compounds' boundaries have no lab check, as we found no usable measurement."}], "members": [{"member": "CoAl"}, {"member": "IrAl", "r²SCAN": 3.87, "PBEsol": 4.1, "RPBE": 3.26}, {"member": "NiAl", "r²SCAN": 3.89, "PBEsol": 4.02, "RPBE": 3.18}, {"member": "RhAl", "r²SCAN": 3.69, "PBEsol": 3.91, "RPBE": 3.06}, {"member": "RuAl", "r²SCAN": 3.79, "PBEsol": 4.13, "RPBE": 3.32}]}, {"quantity": "the excess volume, in Å³/Å²", "methods_and_checks": [{"for": ["CoAl"], "about": "DFT at 0 K in the DFT code, on the lowest form that a search with potentials found, but for any that was set aside. The boundary has the crystal's own composition. The parted faces keep the boundary's repeat, with no larger reconstruction, and may keep part of the boundary. A larger repeat or a further search may find a weaker cut. Our energies of conducting compounds' boundaries have no lab check, as we found no usable measurement."}, {"for": ["IrAl", "NiAl", "RhAl", "RuAl"], "about": "DFT at 0 K in the DFT code, on the lowest form that a search with potentials found, but for any that was set aside. r²SCAN relaxed it, and PBEsol and RPBE are single points, scaled to their own bulk volumes. The boundary has the crystal's own composition. The parted faces keep the boundary's repeat, with no larger reconstruction, and may keep part of the boundary. A larger repeat or a further search may find a weaker cut. Our energies of conducting compounds' boundaries have no lab check, as we found no usable measurement."}], "members": [{"member": "CoAl"}, {"member": "IrAl", "r²SCAN": 0.41}, {"member": "NiAl", "r²SCAN": 0.28}, {"member": "RhAl", "r²SCAN": 0.36}, {"member": "RuAl", "r²SCAN": 0.19}]}]}